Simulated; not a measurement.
{"formula": "Sr3LaRhO6", "space_group": "R-3c", "property": "lattice thermal conductivity", "of": {"temperature_K": 300}, "method": {"name": "the phonons' Boltzmann equation with three-phonon, four-phonon and isotope scattering, and wave-like tunnelling between branches, on forces from r²SCAN", "program": "The DFT code, phono3py 4.13 and FourPhonon 1.3, with our own scripts for the force constants", "known_error": "In our test of r²SCAN near 300 K on 44 crystals that are bonded in three dimensions, it lay typically 13% above single crystals' measured values and 50% above polycrystals', and one in ten was off by a factor of 2."}, "notes": ["The crystal is taken as perfectly ordered, and any mixing of its elements on one kind of site, as in a solid solution, would usually lower the conductivity, and greatly if their masses differ widely.", "The conductivity is a mean over directions, for the perfect lattice as it is at 0 K, whether or not that survives to this temperature.", "The force constants were fitted to the forces in 64 randomly displaced supercells, with Born charges found by perturbation theory with r²SCAN.", "The strongest bonds set the cubic forces' share, which says little of a loosely held atom.", "The carriers' medians are weighted by the heat that each mode carries, and that of the free path needn't be the product of the other two. These medians follow whichever modes still carry the heat, so more scattering can raise them.", "Branches are counted from the lowest at each wavevector.", "The phonons' mesh has 375 wavevectors, and a listed mode's share of the heat is that of all its equivalent wavevectors together. The modes nearest Γ also stand for the longer waves that the mesh misses, so their shares, and those of the lowest frequencies, depend on the mesh.", "Tunnelling between branches is in the conductivity, and is left out of the shares of the heat and of the medians.", "Wavevectors q are in the reciprocal axes of the conventional cell.", "The remaining notes are on the crystal's structure and ground state.", "In our tests on compounds of Rh, Ir, Pd, Pt or Au with oxygen or a halogen, the gap in r²SCAN was typically 30 to 50% narrower than HSE06's, which may itself be too wide."], "structure": {"cell": {"a": 9.831, "c": 11.695}, "sites": [["Sr", "18e", 0.3714, 0, 0.25], ["La", "6a", 0, 0, 0.25], ["Rh", "6b", 0, 0, 0], ["O", "36f", 0.0263, 0.1853, 0.395]], "relaxed_in": "r²SCAN", "starting_structure": "a guess, made by putting other elements into another crystal's structure, and relaxing or resizing it with learned potentials"}, "values": {"conductivity_W_per_m_K": 3.6, "conductivity_by_axis_W_per_m_K": {"a": 3.0, "b": 3.0, "c": 4.8}, "isotopically_pure_conductivity_W_per_m_K": 3.6, "conductivity_in_100_nm_grains_W_per_m_K": 2.8, "conductivity_by_axis_within_one_100_nm_grain_W_per_m_K": {"a": 2.3, "b": 2.3, "c": 3.6}, "frequency_below_which_heat_is_carried_in_100_nm_grains_cm-1": {"50%": 77, "90%": 220}, "percent_of_heat_by_the_lowest_three_branches_in_100_nm_grains": 56, "lattice_thermal_diffusivity_mm2_per_s": 1.5, "isochoric_heat_capacity_MJ_per_m3_K": 2.37, "heat_carriers": {"median_free_path_nm": 20, "median_speed_km_per_s": 2.7, "median_lifetime_ps": 6.7, "percent_of_heat_capacity_that_carries_half_the_heat": 0.92}, "frequency_below_which_heat_is_carried_cm-1": {"50%": 61, "90%": 186}, "percent_of_heat_by_frequency_cm-1": {"0 to 50": 38, "50 to 100": 37, "100 to 150": 11, "150 to 200": 5, "200 to 250": 3, "250 to 300": 1, "over 300": 5}, "percent_of_heat_by_branch": {"1": 20, "2": 23, "3": 23, "4": 4, "5": 7, "6": 1, "7 to 66": 23}, "modes_that_carry_the_most_heat": [{"branch": 3, "at": "q = (1/5, 0, 0)", "equivalent_wavevectors": 6, "frequency_cm-1": 40, "speed_km_per_s": 5.1, "lifetime_ps": 17, "percent_of_heat": 5.6}, {"branch": 3, "at": "q = (0, 0, 1/5)", "equivalent_wavevectors": 2, "frequency_cm-1": 36, "speed_km_per_s": 6.2, "lifetime_ps": 36, "percent_of_heat": 4.1}, {"branch": 2, "at": "q = (1/5, 0, 0)", "equivalent_wavevectors": 6, "frequency_cm-1": 25, "speed_km_per_s": 3.1, "lifetime_ps": 28, "percent_of_heat": 3.5}, {"branch": 1, "at": "q = (1/5, 0, 0)", "equivalent_wavevectors": 6, "frequency_cm-1": 21, "speed_km_per_s": 2.7, "lifetime_ps": 34, "percent_of_heat": 3.3}, {"branch": 3, "at": "q = (0, 1/5, 1/5)", "equivalent_wavevectors": 6, "frequency_cm-1": 52, "speed_km_per_s": 5.3, "lifetime_ps": 10, "percent_of_heat": 2.9}, {"branch": 3, "at": "q = (1/5, 0, 1/5)", "equivalent_wavevectors": 6, "frequency_cm-1": 55, "speed_km_per_s": 5.4, "lifetime_ps": 9.8, "percent_of_heat": 2.9}, {"branch": 2, "at": "q = (0, 1/5, 1/5)", "equivalent_wavevectors": 6, "frequency_cm-1": 31, "speed_km_per_s": 3.1, "lifetime_ps": 25, "percent_of_heat": 2.5}, {"branch": 2, "at": "q = (1/5, 0, 1/5)", "equivalent_wavevectors": 6, "frequency_cm-1": 30, "speed_km_per_s": 3.0, "lifetime_ps": 23, "percent_of_heat": 2.2}], "heat_capacity_weighted_anharmonic_linewidth_percent_of_frequency": 2.2, "cubic_forces_at_classical_thermal_displacements_percent_of_harmonic": 15, "four_phonon_percent_of_heat_carrying_phonons_scattering": 5, "tunnelling_percent_of_conductivity": 12}, "ground_state": {"method": "r²SCAN", "program": "dft", "energy_above_hull_meV_per_atom": 0, "magnetic_order": "none"}, "notes_on_the_results": {"notes": ["The conductivity would be 5% higher without four-phonon scattering, and unchanged in the relaxation-time approximation.", "Our own correction for the longest sound waves, which phono3py's mesh samples poorly, gives 12% of the conductivity.", "The grains' walls are taken to scatter every phonon. The conductivity in grains includes 0.43 W/(m K) of tunnelling, which was calculated again with the walls' scattering added to the modes' widths. The values by axis within one grain include tunnelling.", "Tunnelling isn't calculated again for the mean values without four-phonon scattering and with one isotope of each element, but is held at 0.43 W/(m K).", "By the fitted force constants, the lowest optical mode at Γ is 76 cm⁻¹, moving the atoms mostly perpendicular to c, with 67% of its kinetic energy on La and 23% on Sr; and the lowest mode of the waves that double the cell, at q = (1/2, 0, 1/2), is 58 cm⁻¹, moving the atoms mostly perpendicular to c, with 43% of its kinetic energy on Sr, 37% on La and 12% on O. A mode can be low because its atoms are heavy, so these shares needn't show which atom is held most loosely.", "A separate calculation of its harmonic spectrum, by frozen waves, found no imaginary mode at its own wavevectors."]}, "run_times": {"this_property": ["Drawing of randomly displaced supercells: 3 s on 4 vCPUs (AMD EPYC).", "r²SCAN single point, 66 runs: from 8 s (66 atoms, 4 k-points) to 48 s (110 atoms, 2×2×2 k-mesh) on 16 vCPUs (AMD EPYC), summing to 18 min.", "r²SCAN single point, 2 runs (88 atoms, 2 k-points): 24 to 25 s each on 4 vCPUs (AMD EPYC).", "r²SCAN DFPT permittivity and Born charges with their ground state (22 atoms, 54 k-points, further k-points of its own for the field's response): 18 s on 16 vCPUs (AMD EPYC).", "phono3py and FourPhonon, phonon Boltzmann transport with three-phonon scattering and randomly sampled four-phonon processes, after a fit of force constants to given forces (22 atoms, 375 three-phonon q-points): 5.5 min on 16 vCPUs (AMD EPYC).", "Together these used 6.3 vCPU-hours."]}}